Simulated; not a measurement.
{"formula": "Hf2Ta3Ga4", "space_group": "P2_1/c", "property": "orbital make-up of the electronic states", "method": {"name": "r²SCAN, with Löwdin's projections of the states", "program": "our DFT code", "known_error": "In our tests on 61 crystals, our DFT code and VASP agreed within 0.05 eV on a centre and 1 point on a share nine times in ten, but another choice of orbitals often changes a share by 10 to 60% of itself, and typically moves a centre by 0.1 eV, or by 0.3 for an early metal's d and 0.7 for a metal's p."}, "notes": ["Our DFT code projects the states on free atoms' orbitals, made orthogonal by Löwdin's method, and our own script averages over energy, so counts and shares are approximate.", "A shell's centre is the mean energy of the middle 80% of its filled states, over all its element's atoms, and its marks are the means around their 10% and 90% points. Its count includes its share of the bonds, so a formally empty shell has one too.", "Energies are from the Fermi level, and states are counted down to −17 eV. A shell may have gaps between its marks, so its centre is a mean and needn't be a level. Weight in a distant band can pull a mark far out, and the centre too.", "Densities of states are of both spins, and are converged to about 5%, except beside narrow peaks and in dips. Those at the Fermi level are averaged over about 0.1 eV, so beside a steep edge they take in its tail.", "The rest of the states lies in shells that aren't named, such as most elements' outer s, or in no orbital, as between the atoms. Most metals' empty p shells aren't projected on, so their neighbours' counts and shares take in part of that weight.", "These states are calculated without spin–orbit coupling, which would split Hf 5d and Ta 5d."], "values": {"filled_shells": {"Hf 5d": {"electrons_per_atom": 3.0, "centre_eV": -1.93, "lower_mark_eV": -6.0, "upper_mark_eV": -0.4}, "Ta 5d": {"electrons_per_atom": 4.0, "centre_eV": -1.94, "lower_mark_eV": -5.4, "upper_mark_eV": -0.5}, "Ga 4s": {"electrons_per_atom": 1.0, "centre_eV": -7.03, "lower_mark_eV": -9.2, "upper_mark_eV": -3.4}, "Ga 4p": {"electrons_per_atom": 2.4, "centre_eV": -2.83, "lower_mark_eV": -6.7, "upper_mark_eV": -1.0}}, "states_at_the_fermi_level_per_eV_per_atom": 0.48, "mean_states_per_eV_per_atom_in_ranges_from_the_fermi_level": {"−1.5 to 0 eV": 0.8, "−0.3 to 0 eV": 0.42, "0 to 0.3 eV": 0.48, "0 to 1.5 eV": 0.31}, "shares_at_the_fermi_level_percent": {"Ta 5d": 53, "Hf 5d": 31, "Ga 4p": 11, "Ga 4s": 1, "the rest": 4}, "states_at_the_fermi_level_per_eV_per_atom_of_its_element": {"Hf 5d": 0.67, "Ta 5d": 0.77, "Ga 4s": 0.009, "Ga 4p": 0.12}}, "structure": {"cell": {"a": 7.002, "b": 6.988, "c": 6.804, "beta": 110.06}, "sites": [["Hf", "4e", 0.3133, 0.1642, 0.4362], ["Ta", "2a", 0, 0, 0], ["Ta", "4e", 0.2458, 0.6894, 0.2559], ["Ga", "4e", 0.0229, 0.1276, 0.6347], ["Ga", "4e", 0.4255, 0.5296, 0.645]], "relaxed_in": "r²SCAN", "starting_structure": "a guess, made by putting other elements into another crystal's structure, and relaxing or resizing it with learned potentials"}, "ground_state": {"method": "r²SCAN", "program": "our DFT code", "energy_above_hull_meV_per_atom": 0, "magnetic_order": "none"}, "notes_on_the_results": {"notes": ["Within 1.5 eV of the Fermi level the density of states, per eV and atom and averaged over about 0.1 eV, is highest (1.09) at −0.85 eV. It stays above half of that from −2.58 to −0.38 eV, which reaches beyond those 1.5 eV. Within 1.5 eV of the Fermi level it is lowest (0.15) at +0.95 eV."]}, "run_times": {"this_property": ["Our DFT code, r²SCAN single point with density of states (18 atoms, 180 k-points, 1,100-point k-mesh for the density of states): 1.9 min on 16 vCPUs (AMD EPYC)."]}}